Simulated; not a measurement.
{"material": "Fm-3m LiF(100) on P-3m1 AgScSe₂(0001)", "family": "junctions of semiconductors and insulators", "design": {"substrate": "AgScSe2", "film": "LiF", "fit": 1}, "method": "One abrupt interface between two stoichiometric slabs in vacuum, at 0 K, with the film strained to the substrate. Indices are on the axes of each space group's standard setting. Each crystal was relaxed beforehand in r²SCAN+rVV10 in VASP. The learned potential PET-MAD ranked its faces and endings, and with D3 chose the arrangement, and but for magnetic metals and some other magnets set the film's thinning and inner displacements and each slab's far face, which DFT holds as they are. r²SCAN+rVV10 in our DFT code (PAW, 480 eV, dipole correction) relaxed up to 6 Å on each side of the interface, and the same atoms of each slab alone, for up to three pairs of endings. The values are those of the pair with the highest work of separation less the cost of its two cuts, which is the potential's less what the bare slabs gain in DFT. Band edges are those of the unstrained bulk crystals in HSE06, plus any spin–orbit shift from r²SCAN in VASP, lined up by the atoms' potentials in each slab's middle, and followed to the interface along any field there.", "check_against_measurements": {"summary": "The valence offsets were compared with published measurements on 103 pairs, whatever face was measured, and the conduction offsets on 40, many of them derived from measured gaps. They were 0.91 and 0.93 eV off (root mean square). Half of the valence offsets were within 0.38 eV, but 19 missed by over 1 eV, and the worst by 3.9 eV. Sorted afterwards, those with a face that is said to be made neutral by a partly filled plane, or with a warning of a field, did no better than predicting no change, and those with a gap of over 6 eV were about 1.2 eV off. The work and the dipole are unchecked. About a fifth of the library was added after this comparison: most of its magnets, ordered alloys and semimetals, every crystal of over 24 atoms, and those with Pr, Nd or a noble gas.", "properties": {"valence offset": {"bar": "missed, with a mean error in a change of 0.92 eV, against a bar of 0.35 and 1.76 for predicting no change", "least_change_taken_as_resolved": "0.95 eV"}, "conduction offset": {"bar": "missed, with a mean error in a change of 0.70 eV, against a bar of 0.35 and 1.42 for predicting no change", "least_change_taken_as_resolved": "0.95 eV"}}}, "known_limit": "Our DFT code often warns that a k-mesh, which is shifted off Γ, lacks the crystal's symmetry. For 107 bulk crystals with that warning, the HSE06 gaps were within 0.1 eV of VASP's. Its effect on the slabs is untested.", "warnings": ["Nothing tests how far the two crystals would react in time, or whether this interface could be grown. Other faces, endings or oxygen contents can give very different values."], "caution": "Some of these results are doubtful; see the notes after them.", "substrate": {"formula": "AgScSe2", "space_group": "P-3m1", "lattice_lengths_A": [3.885, 3.885, 6.591], "face": "(0001)", "cells_in_the_ending": 2, "outer_planes_before_relaxing": "Ag, Se₂ at 1.8 Å", "on_the_relaxed_bare_face": "each element's outermost atom lies at a depth of 0.0 Å for Ag, 1.3 Å for Se and 2.8 Å for Sc", "hse06_gap_eV": 1.35, "r2scan_rvv10_gap_without_spin_orbit_coupling_eV": 0.91, "spin_orbit_coupling_included": true, "bare_ionisation_energy_eV": 4.17, "bare_electron_affinity_eV": 2.82}, "film": {"formula": "LiF", "space_group": "Fm-3m", "lattice_lengths_A": [3.966, 3.966, 3.966], "face": "(100)", "cells_in_the_ending": 1, "outer_planes_before_relaxing": "LiF, LiF at 2.0 Å", "on_the_relaxed_bare_face": "each element's outermost atom lies at a depth of 0.0 Å for F and 0.1 Å for Li", "note": "The lattice lengths are the unstrained crystal's, and the bare levels the strained film's.", "hse06_gap_eV": 11.85, "r2scan_rvv10_gap_without_spin_orbit_coupling_eV": 10.43, "spin_orbit_coupling_included": false, "bare_ionisation_energy_eV": 9.31, "bare_electron_affinity_eV": -2.54}, "fit": "10 cells of LiF(100) on 6 of AgScSe₂(0001), with [001] along [11-20], in 78.4 Å² and 276 atoms; the film is strained by +1.8% and −2.1% in the plane and +0.4% along its normal", "values": {"valence_offset_eV": -5.78, "conduction_offset_eV": 4.71, "work_of_separation_J_per_m2": 0.39, "shortest_distance_across_A": 2.41, "interface_dipole_eV": -0.65, "alignment": "straddling (type I), with the lower conduction edge in AgScSe₂ and the higher valence edge in AgScSe₂"}, "standard_errors": {}, "definitions": {"valence_offset_eV": "The film's valence edge less the substrate's.", "conduction_offset_eV": "The film's conduction edge less the substrate's.", "work_of_separation_J_per_m2": "The energy to part the interface into two relaxed slabs, with the film still strained.", "shortest_distance_across_A": "The shortest distance between an atom of the substrate and one of the film.", "interface_dipole_eV": "How far joining raises the film's levels against the substrate's, from where a common vacuum level puts them."}, "search": ["the learned potential PET-MAD, with D3's dispersion, relaxed 32 placings, and has a work of separation of 0.67 J/m² for this one", "AgScSe₂(0001) is made neutral by a partly filled outer plane, and ends, before relaxing and in 2 cells of its face, in Ag, Se₂ at 1.8 Å", "LiF ends, before relaxing and in one cell of its face, in LiF, LiF at 2.0 Å"], "other_endings": [], "bonding": "shortest distance across 2.41 Å (F–Ag, the film's atom first); contacts within 1.17 times their covalent radii and 0.7 Å of both atoms' shortest: Li–Ag 6.4 per nm² at 2.71–2.92 Å", "structure": {"cell_A": [[-7.77, 0.0, 0.0], [-1.943, -10.094, 0.0], [0.0, 0.0, 57.6]], "symbols": "Ag Se Se Sc Sc Se Se Ag Ag Se Se Sc Sc Se Se Ag Ag Se Se Sc Sc Se Se Ag Ag Se Se Sc Sc Se Se Ag Ag Se Se Sc Sc Se Se Ag Ag Se Se Sc Sc Se Se Ag Ag Se Se Sc Sc Se Se Ag Ag Se Se Sc Sc Se Se Ag Ag Se Se Sc Sc Se Se Ag Ag Se Se Sc Sc Se Se Ag Ag Se Se Sc Sc Se Se Ag Ag Se Se Sc Sc Se Se Ag Li F Li F Li F Li F Li F Li F Li F Li F Li F Li F Li F Li F Li F Li F Li F Li F Li F Li F Li F Li F Li F Li F Li F Li F Li F Li F Li F Li F Li F Li F Li F Li F Li F Li F Li F Li F Li F Li F Li F Li F Li F Li F Li F Li F Li F Li F Li F Li F Li F Li F Li F Li F Li F Li F Li F Li F Li F Li F Li F Li F Li F Li F Li F Li F Li F Li F Li F Li F Li F Li F Li F Li F Li F Li F Li F Li F Li F Li F Li F Li F Li F Li F Li F Li F Li F Li F Li F Li F Li F Li F", "substrate_atoms": 96, "positions_from_the_learned_potential_A": [[-3.91, -6.73, 6.93], [-7.8, -4.5, 8.26], [-1.91, -7.82, 8.25], [-3.92, -6.75, 9.85], [-7.73, -6.7, 9.76], [-5.83, -5.61, 11.36], [-7.76, -8.97, 11.29], [-3.89, -6.73, 13.09], [-7.77, -6.73, 13.09], [-7.77, -4.49, 14.85], [-1.94, -7.85, 14.85], [-3.89, -6.73, 16.38], [-7.77, -6.73, 16.38], [-5.83, -5.61, 17.92], [-7.77, -8.97, 17.92], [-3.89, -6.73, 19.68], [-7.77, -6.73, 19.68], [-7.77, -4.49, 21.44], [-1.94, -7.85, 21.44], [-3.89, -6.73, 22.98], [-7.77, -6.73, 22.98], [-5.83, -5.61, 24.51], [-7.77, -8.97, 24.51], [-3.89, -6.73, 26.27], [-7.77, -6.73, 26.27], [-7.78, -4.48, 27.98], [-1.95, -7.85, 28.03], [-3.9, -6.74, 29.59], [-7.74, -6.69, 29.51], [-5.77, -5.57, 31.06], [-7.82, -8.99, 31.02], [-7.69, -6.75, 32.43], [-0.02, -0.0, 6.93], [-5.86, -7.86, 8.26], [-5.79, -1.09, 8.25], [-0.04, -0.02, 9.85], [-5.79, -10.06, 9.76], [-3.89, -8.97, 11.36], [-3.88, -2.24, 11.29], [0.0, 0.0, 13.09], [-5.83, -10.09, 13.09], [-5.83, -7.85, 14.85], [-5.83, -1.12, 14.85], [0.0, 0.0, 16.38], [-5.83, -10.09, 16.38], [-3.89, -8.97, 17.92], [-3.89, -2.24, 17.92], [0.0, 0.0, 19.68], [-5.83, -10.09, 19.68], [-5.83, -7.85, 21.44], [-5.83, -1.12, 21.44], [0.0, 0.0, 22.98], [-5.83, -10.09, 22.98], [-3.89, -8.97, 24.51], [-3.89, -2.24, 24.51], [0.0, 0.0, 26.27], [-5.83, -10.09, 26.27], [-5.82, -7.84, 27.98], [-5.84, -1.12, 28.03], [-0.05, -0.02, 29.59], [-5.8, -10.07, 29.52], [-3.86, -8.95, 31.08], [-3.94, -2.24, 31.05], [-5.84, -10.02, 32.46], [-5.85, -3.37, 6.93], [-1.98, -1.13, 8.26], [-3.85, -4.46, 8.25], [-5.86, -3.38, 9.85], [-1.9, -3.33, 9.76], [-7.77, -2.24, 11.36], [-1.94, -5.6, 11.29], [-5.83, -3.36, 13.09], [-1.94, -3.36, 13.09], [-1.94, -1.12, 14.85], [-3.89, -4.49, 14.85], [-5.83, -3.36, 16.38], [-1.94, -3.36, 16.38], [-7.77, -2.24, 17.92], [-1.94, -5.61, 17.92], [-5.83, -3.36, 19.68], [-1.94, -3.36, 19.68], [-1.94, -1.12, 21.44], [-3.89, -4.49, 21.44], [-5.83, -3.36, 22.98], [-1.94, -3.36, 22.98], [-7.77, -2.24, 24.51], [-1.94, -5.61, 24.51], [-5.83, -3.36, 26.27], [-1.94, -3.36, 26.27], [-1.95, -1.12, 27.98], [-3.89, -4.48, 28.04], [-5.87, -3.37, 29.59], [-1.92, -3.34, 29.54], [-7.75, -2.23, 31.09], [-1.96, -5.63, 31.08], [-1.97, -3.35, 32.47], [-6.85, -8.67, 50.59], [-4.91, -8.67, 50.67], [-4.91, -8.67, 48.65], [-6.85, -8.67, 48.64], [-6.85, -8.67, 46.65], [-4.91, -8.67, 46.65], [-4.91, -8.67, 44.66], [-6.85, -8.67, 44.66], [-6.85, -8.67, 42.67], [-4.91, -8.67, 42.67], [-4.91, -8.67, 40.68], [-6.85, -8.67, 40.68], [-6.85, -8.68, 38.72], [-4.91, -8.67, 38.67], [-4.91, -8.67, 36.71], [-6.85, -8.67, 36.68], [-6.88, -8.66, 34.81], [-4.95, -8.69, 34.61], [-6.85, -4.63, 50.59], [-4.91, -4.63, 50.67], [-4.91, -4.63, 48.65], [-6.85, -4.63, 48.64], [-6.85, -4.63, 46.65], [-4.91, -4.63, 46.65], [-4.91, -4.63, 44.66], [-6.85, -4.63, 44.66], [-6.85, -4.63, 42.67], [-4.91, -4.63, 42.67], [-4.91, -4.63, 40.68], [-6.85, -4.63, 40.68], [-6.85, -4.63, 38.72], [-4.91, -4.63, 38.66], [-4.92, -4.65, 36.69], [-6.86, -4.63, 36.64], [-6.84, -4.56, 34.7], [-4.9, -4.64, 34.66], [-4.91, -6.65, 50.59], [-2.96, -6.65, 50.67], [-2.96, -6.65, 48.65], [-4.91, -6.65, 48.64], [-4.91, -6.65, 46.65], [-2.97, -6.65, 46.65], [-2.97, -6.65, 44.66], [-4.91, -6.65, 44.66], [-4.91, -6.65, 42.67], [-2.97, -6.65, 42.67], [-2.97, -6.65, 40.68], [-4.91, -6.65, 40.68], [-4.92, -6.65, 38.72], [-2.97, -6.65, 38.67], [-3.0, -6.67, 36.72], [-4.93, -6.66, 36.64], [-4.9, -6.64, 34.67], [-2.98, -6.67, 34.68], [-2.96, -8.67, 50.59], [-8.79, -8.67, 50.67], [-8.79, -8.67, 48.65], [-2.96, -8.67, 48.64], [-2.97, -8.67, 46.65], [-8.79, -8.67, 46.65], [-8.79, -8.67, 44.66], [-2.97, -8.67, 44.66], [-2.97, -8.67, 42.67], [-8.79, -8.67, 42.67], [-8.79, -8.67, 40.68], [-2.97, -8.67, 40.68], [-2.97, -8.67, 38.72], [-8.8, -8.67, 38.67], [-8.81, -8.69, 36.71], [-2.97, -8.67, 36.65], [-2.97, -8.68, 34.66], [-8.78, -8.65, 34.65], [-4.91, -2.61, 50.59], [-2.96, -2.61, 50.67], [-2.96, -2.61, 48.65], [-4.91, -2.61, 48.64], [-4.91, -2.61, 46.65], [-2.97, -2.61, 46.65], [-2.97, -2.61, 44.66], [-4.91, -2.61, 44.66], [-4.91, -2.61, 42.67], [-2.97, -2.61, 42.67], [-2.97, -2.61, 40.68], [-4.91, -2.61, 40.68], [-4.9, -2.62, 38.72], [-2.96, -2.61, 38.67], [-2.96, -2.64, 36.74], [-4.88, -2.61, 36.64], [-4.9, -2.66, 34.69], [-2.91, -2.63, 34.62], [-2.96, -4.63, 50.59], [-1.02, -4.63, 50.67], [-1.02, -4.63, 48.65], [-2.96, -4.63, 48.64], [-2.97, -4.63, 46.65], [-1.02, -4.63, 46.65], [-1.02, -4.63, 44.66], [-2.97, -4.63, 44.66], [-2.97, -4.63, 42.67], [-1.02, -4.63, 42.67], [-1.02, -4.63, 40.68], [-2.97, -4.63, 40.68], [-2.97, -4.64, 38.72], [-1.02, -4.63, 38.67], [-1.02, -4.62, 36.73], [-2.96, -4.64, 36.67], [-3.0, -4.72, 34.78], [-1.03, -4.61, 34.6], [-8.79, -6.65, 50.59], [-6.85, -6.65, 50.67], [-6.85, -6.65, 48.65], [-8.79, -6.65, 48.64], [-8.79, -6.65, 46.65], [-6.85, -6.65, 46.65], [-6.85, -6.65, 44.66], [-8.79, -6.65, 44.66], [-8.79, -6.65, 42.67], [-6.85, -6.65, 42.67], [-6.85, -6.65, 40.68], [-8.79, -6.65, 40.68], [-8.8, -6.65, 38.72], [-6.85, -6.65, 38.67], [-6.85, -6.64, 36.74], [-8.79, -6.65, 36.69], [-8.89, -6.66, 34.84], [-6.9, -6.65, 34.61], [-2.96, -0.59, 50.59], [-1.02, -0.59, 50.67], [-1.02, -0.59, 48.65], [-2.96, -0.59, 48.64], [-2.97, -0.59, 46.65], [-1.02, -0.59, 46.65], [-1.02, -0.59, 44.66], [-2.97, -0.59, 44.66], [-2.97, -0.59, 42.67], [-1.02, -0.59, 42.67], [-1.02, -0.59, 40.68], [-2.97, -0.59, 40.68], [-2.96, -0.59, 38.72], [-1.02, -0.59, 38.67], [-1.0, -0.56, 36.72], [-2.96, -0.6, 36.69], [-2.89, -0.63, 34.84], [-1.02, -0.6, 34.68], [-1.02, -2.61, 50.59], [-6.85, -2.61, 50.67], [-6.85, -2.61, 48.65], [-1.02, -2.61, 48.64], [-1.02, -2.61, 46.65], [-6.85, -2.61, 46.65], [-6.85, -2.61, 44.66], [-1.02, -2.61, 44.66], [-1.02, -2.61, 42.67], [-6.85, -2.61, 42.67], [-6.85, -2.61, 40.68], [-1.02, -2.61, 40.68], [-1.02, -2.61, 38.72], [-6.84, -2.61, 38.66], [-6.82, -2.6, 36.71], [-1.02, -2.61, 36.69], [-0.93, -2.54, 34.83], [-6.82, -2.6, 34.67], [-6.85, -0.59, 50.59], [-4.91, -0.59, 50.67], [-4.91, -0.59, 48.65], [-6.85, -0.59, 48.64], [-6.85, -0.59, 46.65], [-4.91, -0.59, 46.65], [-4.91, -0.59, 44.66], [-6.85, -0.59, 44.66], [-6.85, -0.59, 42.67], [-4.91, -0.59, 42.67], [-4.91, -0.59, 40.68], [-6.85, -0.59, 40.68], [-6.85, -0.6, 38.72], [-4.91, -0.59, 38.67], [-4.91, -0.61, 36.73], [-6.82, -0.59, 36.64], [-6.85, -0.59, 34.66], [-4.85, -0.59, 34.57]], "relaxed_positions_A": [[-3.91, -6.73, 6.93], [-7.8, -4.5, 8.26], [-1.91, -7.82, 8.25], [-3.92, -6.75, 9.85], [-7.73, -6.7, 9.76], [-5.83, -5.61, 11.36], [-7.76, -8.97, 11.29], [-3.89, -6.73, 13.09], [-7.77, -6.73, 13.09], [-7.77, -4.49, 14.85], [-1.94, -7.85, 14.85], [-3.89, -6.73, 16.38], [-7.77, -6.73, 16.38], [-5.83, -5.61, 17.92], [-7.77, -8.97, 17.92], [-3.89, -6.73, 19.68], [-7.77, -6.73, 19.68], [-7.77, -4.49, 21.44], [-1.94, -7.85, 21.44], [-3.89, -6.73, 22.98], [-7.77, -6.73, 22.98], [-5.83, -5.61, 24.51], [-7.77, -8.97, 24.51], [-3.89, -6.73, 26.27], [-7.77, -6.73, 26.27], [-7.77, -4.47, 27.99], [-1.95, -7.85, 28.04], [-3.9, -6.74, 29.6], [-7.74, -6.7, 29.5], [-5.76, -5.57, 31.09], [-7.83, -8.99, 31.06], [-7.68, -6.73, 32.4], [-0.02, -0.0, 6.93], [-5.86, -7.86, 8.26], [-5.79, -1.09, 8.25], [-0.04, -0.02, 9.85], [-5.79, -10.06, 9.76], [-3.89, -8.97, 11.36], [-3.88, -2.24, 11.29], [0.0, 0.0, 13.09], [-5.83, -10.09, 13.09], [-5.83, -7.85, 14.85], [-5.83, -1.12, 14.85], [0.0, 0.0, 16.38], [-5.83, -10.09, 16.38], [-3.89, -8.97, 17.92], [-3.89, -2.24, 17.92], [0.0, 0.0, 19.68], [-5.83, -10.09, 19.68], [-5.83, -7.85, 21.44], [-5.83, -1.12, 21.44], [0.0, 0.0, 22.98], [-5.83, -10.09, 22.98], [-3.89, -8.97, 24.51], [-3.89, -2.24, 24.51], [0.0, 0.0, 26.27], [-5.83, -10.09, 26.27], [-5.82, -7.84, 27.99], [-5.84, -1.12, 28.04], [-0.05, -0.02, 29.59], [-5.81, -10.07, 29.5], [-3.85, -8.95, 31.11], [-3.95, -2.24, 31.09], [-5.84, -10.02, 32.42], [-5.85, -3.37, 6.93], [-1.98, -1.13, 8.26], [-3.85, -4.46, 8.25], [-5.86, -3.38, 9.85], [-1.9, -3.33, 9.76], [-7.77, -2.24, 11.36], [-1.94, -5.6, 11.29], [-5.83, -3.36, 13.09], [-1.94, -3.36, 13.09], [-1.94, -1.12, 14.85], [-3.89, -4.49, 14.85], [-5.83, -3.36, 16.38], [-1.94, -3.36, 16.38], [-7.77, -2.24, 17.92], [-1.94, -5.61, 17.92], [-5.83, -3.36, 19.68], [-1.94, -3.36, 19.68], [-1.94, -1.12, 21.44], [-3.89, -4.49, 21.44], [-5.83, -3.36, 22.98], [-1.94, -3.36, 22.98], [-7.77, -2.24, 24.51], [-1.94, -5.61, 24.51], [-5.83, -3.36, 26.27], [-1.94, -3.36, 26.27], [-1.95, -1.12, 27.99], [-3.89, -4.48, 28.05], [-5.87, -3.37, 29.59], [-1.92, -3.35, 29.52], [-7.75, -2.22, 31.11], [-1.97, -5.64, 31.11], [-1.96, -3.34, 32.43], [-6.84, -8.67, 50.62], [-4.9, -8.67, 50.7], [-4.9, -8.67, 48.68], [-6.85, -8.67, 48.67], [-6.85, -8.67, 46.68], [-4.9, -8.67, 46.68], [-4.9, -8.67, 44.69], [-6.85, -8.67, 44.69], [-6.85, -8.67, 42.69], [-4.9, -8.67, 42.69], [-4.9, -8.67, 40.7], [-6.85, -8.67, 40.7], [-6.85, -8.67, 38.71], [-4.91, -8.67, 38.71], [-4.9, -8.66, 36.7], [-6.85, -8.67, 36.71], [-6.88, -8.66, 34.79], [-4.94, -8.69, 34.69], [-6.84, -4.63, 50.62], [-4.9, -4.63, 50.7], [-4.9, -4.63, 48.68], [-6.85, -4.63, 48.67], [-6.85, -4.63, 46.68], [-4.9, -4.63, 46.68], [-4.9, -4.63, 44.69], [-6.85, -4.63, 44.69], [-6.85, -4.63, 42.69], [-4.9, -4.63, 42.69], [-4.9, -4.63, 40.7], [-6.85, -4.63, 40.7], [-6.85, -4.63, 38.71], [-4.91, -4.63, 38.7], [-4.91, -4.64, 36.68], [-6.85, -4.63, 36.7], [-6.83, -4.57, 34.68], [-4.9, -4.63, 34.71], [-4.9, -6.65, 50.62], [-2.96, -6.65, 50.7], [-2.96, -6.65, 48.68], [-4.9, -6.65, 48.67], [-4.9, -6.65, 46.68], [-2.96, -6.65, 46.68], [-2.96, -6.65, 44.69], [-4.9, -6.65, 44.69], [-4.9, -6.65, 42.69], [-2.96, -6.65, 42.69], [-2.96, -6.65, 40.7], [-4.9, -6.65, 40.7], [-4.91, -6.65, 38.71], [-2.97, -6.65, 38.71], [-2.99, -6.68, 36.71], [-4.92, -6.65, 36.7], [-4.9, -6.64, 34.64], [-2.98, -6.66, 34.73], [-2.96, -8.67, 50.62], [-8.79, -8.67, 50.7], [-8.79, -8.67, 48.68], [-2.96, -8.67, 48.67], [-2.96, -8.67, 46.68], [-8.79, -8.67, 46.68], [-8.79, -8.67, 44.69], [-2.96, -8.67, 44.69], [-2.96, -8.67, 42.69], [-8.79, -8.67, 42.69], [-8.79, -8.67, 40.7], [-2.96, -8.67, 40.7], [-2.97, -8.67, 38.71], [-8.79, -8.67, 38.71], [-8.81, -8.69, 36.7], [-2.97, -8.67, 36.71], [-2.97, -8.68, 34.6], [-8.79, -8.66, 34.71], [-4.9, -2.61, 50.62], [-2.96, -2.61, 50.7], [-2.96, -2.61, 48.68], [-4.9, -2.61, 48.67], [-4.9, -2.61, 46.68], [-2.96, -2.61, 46.68], [-2.96, -2.61, 44.69], [-4.9, -2.61, 44.69], [-4.9, -2.61, 42.69], [-2.96, -2.61, 42.69], [-2.96, -2.61, 40.7], [-4.9, -2.61, 40.7], [-4.9, -2.62, 38.71], [-2.96, -2.62, 38.71], [-2.96, -2.64, 36.72], [-4.88, -2.61, 36.7], [-4.9, -2.65, 34.64], [-2.91, -2.63, 34.68], [-2.96, -4.63, 50.62], [-1.02, -4.63, 50.7], [-1.02, -4.63, 48.68], [-2.96, -4.63, 48.67], [-2.96, -4.63, 46.68], [-1.02, -4.63, 46.68], [-1.02, -4.63, 44.69], [-2.96, -4.63, 44.69], [-2.96, -4.63, 42.69], [-1.02, -4.63, 42.69], [-1.02, -4.63, 40.7], [-2.96, -4.63, 40.7], [-2.96, -4.64, 38.71], [-1.02, -4.63, 38.71], [-1.01, -4.62, 36.72], [-2.96, -4.64, 36.72], [-2.99, -4.7, 34.76], [-1.03, -4.62, 34.68], [-8.79, -6.65, 50.62], [-6.84, -6.65, 50.7], [-6.84, -6.65, 48.68], [-8.79, -6.65, 48.67], [-8.79, -6.65, 46.68], [-6.85, -6.65, 46.68], [-6.85, -6.65, 44.69], [-8.79, -6.65, 44.69], [-8.79, -6.65, 42.69], [-6.85, -6.65, 42.69], [-6.85, -6.65, 40.7], [-8.79, -6.65, 40.7], [-8.8, -6.65, 38.71], [-6.85, -6.65, 38.71], [-6.85, -6.64, 36.72], [-8.79, -6.65, 36.73], [-8.88, -6.65, 34.83], [-6.89, -6.65, 34.67], [-2.96, -0.6, 50.62], [-1.02, -0.59, 50.7], [-1.02, -0.59, 48.68], [-2.96, -0.6, 48.67], [-2.96, -0.59, 46.68], [-1.02, -0.59, 46.68], [-1.02, -0.59, 44.69], [-2.96, -0.59, 44.69], [-2.96, -0.59, 42.69], [-1.02, -0.59, 42.69], [-1.02, -0.59, 40.7], [-2.96, -0.59, 40.7], [-2.96, -0.59, 38.71], [-1.01, -0.59, 38.71], [-0.99, -0.56, 36.71], [-2.96, -0.6, 36.72], [-2.89, -0.63, 34.84], [-1.01, -0.6, 34.73], [-1.02, -2.61, 50.62], [-6.84, -2.61, 50.7], [-6.84, -2.61, 48.68], [-1.02, -2.61, 48.67], [-1.02, -2.61, 46.68], [-6.85, -2.61, 46.68], [-6.85, -2.61, 44.69], [-1.02, -2.61, 44.69], [-1.02, -2.61, 42.69], [-6.85, -2.61, 42.69], [-6.85, -2.61, 40.7], [-1.02, -2.61, 40.7], [-1.01, -2.61, 38.71], [-6.84, -2.61, 38.71], [-6.82, -2.6, 36.7], [-1.01, -2.61, 36.73], [-0.94, -2.55, 34.83], [-6.82, -2.6, 34.73], [-6.84, -0.6, 50.62], [-4.9, -0.59, 50.7], [-4.9, -0.59, 48.68], [-6.85, -0.6, 48.67], [-6.85, -0.59, 46.68], [-4.9, -0.59, 46.68], [-4.9, -0.59, 44.69], [-6.85, -0.59, 44.69], [-6.85, -0.59, 42.69], [-4.9, -0.59, 42.69], [-4.9, -0.59, 40.7], [-6.85, -0.59, 40.7], [-6.84, -0.6, 38.71], [-4.9, -0.6, 38.71], [-4.91, -0.61, 36.71], [-6.83, -0.59, 36.71], [-6.85, -0.59, 34.63], [-4.86, -0.59, 34.64]], "largest_force_eV_per_A": 0.031}, "notes_on_the_results": {"warnings": ["AgScSe₂'s bare levels, and so the dipole, are those of its partly filled plane, and may be far from a real surface's. So may the line-up, where the crystals hardly bond."]}, "run_times": ["structure search with the learned potential PET-MAD and D3 (276 atoms): 252 s on 16 vCPUs (AMD EPYC).", "r²SCAN+rVV10 potentials and edges of a bulk crystal in our DFT code, 2 runs (2 to 4 atoms): 3 to 4 s each on 16 vCPUs (AMD EPYC).", "HSE06 band edges of a bulk crystal in our DFT code, 2 runs (2 to 4 atoms): 4 to 14 s each on 16 vCPUs (AMD EPYC).", "r²SCAN+rVV10 relaxation of a slab in our DFT code, 3 runs (96 to 276 atoms): 54 to 1,198 s each on 16 vCPUs (AMD EPYC).", "r²SCAN+rVV10 single point of a slab in our DFT code, 3 runs (96 to 276 atoms): 56 to 495 s each on 16 vCPUs (AMD EPYC)."]}